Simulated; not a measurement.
{"formula": "Y5Ni2As", "space_group": "I4/mcm", "property": "orbital make-up of the electronic states", "method": {"name": "r²SCAN, with Löwdin's projections of the states", "program": "our DFT code", "known_error": "In our tests on 61 crystals, our DFT code and VASP agreed within 0.05 eV on a centre and 1 point on a share nine times in ten, but another choice of orbitals often changes a share by 10 to 60% of itself, and typically moves a centre by 0.1 eV, or by 0.3 for an early metal's d and 0.7 for a metal's p."}, "notes": ["Our DFT code projects the states on free atoms' orbitals, made orthogonal by Löwdin's method, and our own script averages over energy, so counts and shares are approximate.", "A shell's centre is the mean energy of the middle 80% of its filled states, over all its element's atoms, and its marks are the means around their 10% and 90% points. Its count includes its share of the bonds, so a formally empty shell has one too.", "Energies are from the Fermi level, and states are counted down to −12 eV, or −17 for Y 4d, As 4s and As 4p. A shell may have gaps between its marks, so its centre is a mean and needn't be a level. Weight in a distant band can pull a mark far out, and the centre too.", "Densities of states are of both spins, and are converged to about 5%, except beside narrow peaks and in dips. Those at the Fermi level are averaged over about 0.1 eV, so beside a steep edge they take in its tail.", "The rest of the states lies in shells that aren't named, such as most elements' outer s, or in no orbital, as between the atoms. Most metals' empty p shells aren't projected on, so their neighbours' counts and shares take in part of that weight.", "The d shell of Y is wide enough to take in part of the neighbours' states, so its weight in the filled states and at the Fermi level can be too high."], "structure": {"cell": {"a": 7.55, "c": 12.936}, "sites": [["Y", "4c", 0, 0, 0], ["Y", "16l", 0.1589, 0.6589, 0.141], ["Ni", "8h", 0.3703, 0.8703, 0], ["As", "4a", 0, 0, 0.25]], "relaxed_in": "r²SCAN", "starting_structure": "a guess, made by putting other elements into another crystal's structure, and relaxing or resizing it with learned potentials"}, "values": {"filled_shells": {"Y 4d": {"electrons_per_atom": 2.1, "centre_eV": -1.78, "lower_mark_eV": -3.8, "upper_mark_eV": -0.2}, "Ni 3d": {"electrons_per_atom": 8.8, "centre_eV": -1.97, "lower_mark_eV": -2.5, "upper_mark_eV": -1.3}, "As 4s": {"electrons_per_atom": 1.6, "centre_eV": -11.16, "lower_mark_eV": -11.3, "upper_mark_eV": -10.0}, "As 4p": {"electrons_per_atom": 4.0, "centre_eV": -3.26, "lower_mark_eV": -4.2, "upper_mark_eV": -1.5}}, "states_at_the_fermi_level_per_eV_per_atom": 0.78, "mean_states_per_eV_per_atom_in_ranges_from_the_fermi_level": {"−1.5 to 0 eV": 0.67, "−0.3 to 0 eV": 0.81, "0 to 0.3 eV": 0.73, "0 to 1.5 eV": 1.08}, "shares_at_the_fermi_level_percent": {"Y 4d": 68, "Ni 3d": 12, "As 4p": 2, "the rest": 18}, "states_at_the_fermi_level_per_eV_per_atom_of_its_element": {"Y 4d": 0.84, "Ni 3d": 0.37, "As 4s": 0.023, "As 4p": 0.12}}, "ground_state": {"method": "r²SCAN", "program": "our DFT code", "energy_above_hull_meV_per_atom": 59, "magnetic_order": "none"}, "notes_on_the_results": {"notes": ["Within 1.5 eV of the Fermi level the density of states, per eV and atom and averaged over about 0.1 eV, is highest (1.43) at +1.25 eV. Within 1.5 eV of the Fermi level it is lowest (0.25) at −1.35 eV."]}, "run_times": {"this_property": ["Our DFT code, r²SCAN single point with density of states (16 atoms, 6×6×6 k-mesh, 10×10×10 k-mesh for the density of states): 42 s on 16 vCPUs (Intel Xeon)."]}}